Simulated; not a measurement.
{"series": "Adsorption of GaMe3 on bixbyite Y₂O₃(111)", "what_changes": "how the surface is ended", "about": "These values are gathered from the members' own records, and the series may have further members that aren't given here. A pair of members is compared in the methods that have both. The methods disagree on it if two put it in opposite orders, each by more than any stated margin, and it's otherwise too close to tell if one is within that margin. Signs are counted likewise. A percentage is null where the mean size is within the margin. Agreement between methods doesn't show that they're right.", "quantities": [{"quantity": "adsorption energy, in eV", "methods_and_checks": ["Plane-wave PAW DFT, with one adsorbate in a periodic slab's cell. A learned potential proposed the poses, r²SCAN+rVV10 relaxed the best, and the other functionals took its lowest structure, which they relaxed again on metals and left as it was elsewhere, so another form may be lower in them. Each value is for the lowest structure found in which the adsorbate stays whole, counted from the clean slab and the free adsorbate, and is negative for binding. A member that reacted in every start, or in effect in its lowest structure, is missing. Reactions weren't searched for and no barrier was calculated, so a member with no remark on a lower product may be only metastable too. Members can also differ in their cell, as each one's coverage shows, and unlike surfaces in their slab's thickness and in how fully they're ended."], "members": [{"member": "bare bixbyite Y₂O₃(111)", "note": "0.5 per nm²; Ga bonded to the surface's O at 1.94 Å; its class is unchecked against measurements", "r²SCAN+rVV10": -2.19, "rev-vdW-DF2": -1.82, "RPBE-D3": -1.71, "HSE06-D3": -2.32, "ωB97M-V": -2.19}, {"member": "fluorinated bixbyite Y₂O₃(111), with 3.1 bridging F per nm²", "note": "0.5 per nm²; C bonded to the surface's Y at 2.74 Å; its class is unchecked against measurements", "r²SCAN+rVV10": -1.87, "rev-vdW-DF2": -1.48, "RPBE-D3": -1.35, "HSE06-D3": -1.99, "ωB97M-V": -1.86}, {"member": "fluorinated bixbyite Y₂O₃(111), with 9.3 F per nm²", "note": "0.5 per nm²; Ga bonded to the surface's O at 1.99 Å; its class is unchecked against measurements", "r²SCAN+rVV10": -1.5, "rev-vdW-DF2": -1.14, "RPBE-D3": -1.01, "HSE06-D3": -1.58, "ωB97M-V": -1.49}, {"member": "hydroxylated bixbyite Y₂O₃(111), with 3.1 bridging OH per nm²", "note": "0.5 per nm²; Ga bonded to the surface's O at 1.94 Å; its class is unchecked against measurements", "r²SCAN+rVV10": -2.02, "rev-vdW-DF2": -1.63, "RPBE-D3": -1.6, "HSE06-D3": -2.14, "ωB97M-V": -2.01}], "agreement": {"margin": 0.05, "all methods": {"on_each_member's_sign": {"agree": 4, "disagree": 0}, "on_each_pair's_order": {"agree": 6, "disagree": 0}}, "rev-vdW-DF2 against r²SCAN+rVV10": {"on_each_member's_sign": {"agree": 4, "disagree": 0}, "on_each_pair's_order": {"agree": 6, "disagree": 0}, "mean_difference": 0.378, "mean_absolute_difference_as_percent_of_the_mean_size": 19.9, "mean_absolute_difference_in_changes_between_members_as_percent_of_their_mean_size": 5.0}, "RPBE-D3 against r²SCAN+rVV10": {"on_each_member's_sign": {"agree": 4, "disagree": 0}, "on_each_pair's_order": {"agree": 6, "disagree": 0}, "mean_difference": 0.477, "mean_absolute_difference_as_percent_of_the_mean_size": 25.2, "mean_absolute_difference_in_changes_between_members_as_percent_of_their_mean_size": 14.0}, "HSE06-D3 against r²SCAN+rVV10": {"on_each_member's_sign": {"agree": 4, "disagree": 0}, "on_each_pair's_order": {"agree": 6, "disagree": 0}, "mean_difference": -0.112, "mean_absolute_difference_as_percent_of_the_mean_size": 5.9, "mean_absolute_difference_in_changes_between_members_as_percent_of_their_mean_size": 6.8}, "ωB97M-V against r²SCAN+rVV10": {"on_each_member's_sign": {"agree": 4, "disagree": 0}, "on_each_pair's_order": {"agree": 6, "disagree": 0}, "mean_difference": 0.0075, "mean_absolute_difference_as_percent_of_the_mean_size": 0.4, "mean_absolute_difference_in_changes_between_members_as_percent_of_their_mean_size": 1.4}}}]}